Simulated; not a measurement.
{"subject": "Segregation of Ti to the Σ7 (111) twist boundary of Cu (fcc)", "series": ["Guests at the Σ7 (111) twist boundary of Cu (fcc), in which the guest changes", "Ti at the grain boundaries of Cu (fcc), in which the boundary changes", "Ti at the Σ7 (111) twist boundary of fcc metals, in which the host changes"], "method": "Plane-wave PAW r²SCAN, at a cutoff of 450 eV, with no spin–orbit coupling, zero-point energy or entropy. The periodic cell has 273 sites and one guest for every 1.16 nm² of the boundary, 11.6 Å from its images. Its size is fixed, and its second boundary, whose atoms are held, is 14.6 Å away. The learned potential PET-MAD proposed forms at the boundary from 43 starts. r²SCAN relaxed 17 of those forms, mostly the likeliest to be lowest. The perfect crystal, in a cell of 108 sites, was searched likewise. The starts had the guest both on sites and in holes, and an atom that it replaces goes to the perfect crystal. The boundary has more symmetry than the whole cell, so some of the forms that were relaxed may be near copies. Only the lowest of any that match is listed. A guest beside a vacancy wasn't tried, and a large one may lie lower there. Relaxations ran to 0.015 eV/Å, looser than the program's default, on 4 k-points with a Gaussian smearing of 0.25 eV. Each energy is a single point on 20 k-points, at a smearing of 0.15 eV, with a search for lower electronic states, extrapolated to no smearing. In those the program solves a few k-points and interpolates to the rest, which isn't its default, and the search's trials take a coarser mesh. The other cells' meshes are about as dense. The other methods are such single points on r²SCAN's lowest structures, scaled to their own volume of Cu: PBEsol (360 eV, lengths × 0.9964) and RPBE (360 eV, lengths × 1.0269). Neighbours are an element's atoms up to 1.25 times as far as its nearest. A segregation energy is a form's energy less that of the guest's lowest form in the perfect crystal, so a negative one means that the boundary binds it. Whether the guest would dissolve or precipitate isn't tested.", "known_errors": "In our tests on 14 cases in metals, twice the area moved the lowest segregation energy by 0.04 eV on average (6% of the mean size, and at most 0.20 eV), and the change in the work of separation by 0.05 eV on average (5% of the mean size, and at most 0.39 eV). Harder searches on other potentials found a form over 0.05 eV lower, in the bulk or at the boundary, in none of 40 random cases, and on the faces in 1 of 40.", "lab_check": "This sort missed its lab check, of segregation energies in metals. Differences between guests' enthalpies in one metal were off by 0.43 eV, or 139% of their measured size. The median of three of our higher-energy boundaries stood for a polycrystal. Ours is the lowest site's energy at 0 K, while a measurement is made hot, and averages over many sites.", "clean_boundary": {"method": "r²SCAN", "crystal": "fcc", "sigma": 7, "disorientation_deg": 38.21, "energy_J_m2": 0.41, "excess_volume_A": 0.11, "work_of_separation_J_m2": 2.73, "roomiest_hole_radius_A": 1.83, "roomiest_hole_radius_in_the_bulk_A": 1.79, "repeat_in_coincidence_cells": 1, "found_by": "A search of 3,445 trials on interatomic potentials, ranked by the learned PET-MAD, varied the grains' slide, the boundary's number of atoms and its repeat, at the crystal's composition. r²SCAN relaxed the lowest candidates, and this is the lowest of those that ended soundly, or the simplest that ties with it. Another form lies within 3% of its energy."}, "in_the_perfect_crystal": [{"form": "in place of Cu", "r²SCAN": {"site_without_the_guest": {"neighbours": "12 Cu at a mean 2.53 Å", "Voronoi_volume_A3": 11.4}, "guest_to_neighbours_A": {"Cu": [2.57, 2.57, 2.57, 2.57, 2.57, 2.57, 2.57, 2.57, 2.57, 2.57, 2.57, 2.57]}, "guest_Voronoi_volume_A3": 12.0, "largest_move_of_the_host_A": 0.04, "guest_Bader_charge_e": 1.39, "guest_Hirshfeld_moment_muB": 0.0}, "PBEsol": {"guest_Hirshfeld_moment_muB": 0.0}, "RPBE": {"guest_Hirshfeld_moment_muB": 0.0}}], "at_the_boundary": [{"form": "in place of Cu, 1.1 Å from the plane (the roomiest site)", "r²SCAN": {"site_without_the_guest": {"neighbours": "10 Cu at a mean 2.51 Å", "Voronoi_volume_A3": 11.9}, "guest_to_neighbours_A": {"Cu": [2.39, 2.55, 2.55, 2.6, 2.61, 2.62, 2.62, 2.62, 2.62, 2.66, 2.87]}, "guest_Voronoi_volume_A3": 12.8, "largest_move_of_the_host_A": 0.21, "guest_Bader_charge_e": 1.4, "guest_Hirshfeld_moment_muB": 0.0, "segregation_energy_eV": -0.22}, "PBEsol": {"guest_Hirshfeld_moment_muB": 0.0}, "RPBE": {"guest_Hirshfeld_moment_muB": 0.0}}, {"form": "in place of Cu, 1.1 Å from the plane", "r²SCAN": {"site_without_the_guest": {"neighbours": "12 Cu at a mean 2.56 Å", "Voronoi_volume_A3": 11.7}, "guest_to_neighbours_A": {"Cu": [2.48, 2.51, 2.53, 2.55, 2.58, 2.58, 2.6, 2.61, 2.62, 2.63, 2.64, 2.95, 3.08]}, "guest_Voronoi_volume_A3": 12.3, "largest_move_of_the_host_A": 0.1, "guest_Bader_charge_e": 1.38, "guest_Hirshfeld_moment_muB": 0.0, "segregation_energy_eV": -0.22}}, {"form": "in place of Cu, 1.1 Å from the plane", "r²SCAN": {"site_without_the_guest": {"neighbours": "12 Cu at a mean 2.56 Å", "Voronoi_volume_A3": 11.7}, "guest_to_neighbours_A": {"Cu": [2.47, 2.53, 2.53, 2.55, 2.58, 2.6, 2.62, 2.62, 2.62, 2.62, 2.63, 2.85]}, "guest_Voronoi_volume_A3": 12.4, "largest_move_of_the_host_A": 0.11, "guest_Bader_charge_e": 1.38, "guest_Hirshfeld_moment_muB": 0.0, "segregation_energy_eV": -0.22}}, {"form": "in place of Cu, 1.1 Å from the plane", "r²SCAN": {"site_without_the_guest": {"neighbours": "11 Cu at a mean 2.54 Å", "Voronoi_volume_A3": 11.8}, "guest_to_neighbours_A": {"Cu": [2.4, 2.53, 2.54, 2.6, 2.61, 2.61, 2.61, 2.62, 2.63, 2.65, 2.77]}, "guest_Voronoi_volume_A3": 12.6, "largest_move_of_the_host_A": 0.17, "guest_Bader_charge_e": 1.39, "guest_Hirshfeld_moment_muB": 0.0, "segregation_energy_eV": -0.22}}, {"form": "in place of Cu, 1.1 Å from the plane", "r²SCAN": {"site_without_the_guest": {"neighbours": "11 Cu at a mean 2.54 Å", "Voronoi_volume_A3": 11.8}, "guest_to_neighbours_A": {"Cu": [2.4, 2.52, 2.56, 2.6, 2.6, 2.6, 2.61, 2.62, 2.64, 2.65, 2.83, 2.9]}, "guest_Voronoi_volume_A3": 12.7, "largest_move_of_the_host_A": 0.18, "guest_Bader_charge_e": 1.39, "guest_Hirshfeld_moment_muB": 0.0, "segregation_energy_eV": -0.21}}, {"form": "in place of Cu, 1.1 Å from the plane", "r²SCAN": {"site_without_the_guest": {"neighbours": "12 Cu at a mean 2.56 Å", "Voronoi_volume_A3": 11.7}, "guest_to_neighbours_A": {"Cu": [2.47, 2.52, 2.54, 2.54, 2.58, 2.59, 2.6, 2.62, 2.62, 2.63, 2.64, 2.94]}, "guest_Voronoi_volume_A3": 12.4, "largest_move_of_the_host_A": 0.11, "guest_Bader_charge_e": 1.38, "guest_Hirshfeld_moment_muB": 0.0, "segregation_energy_eV": -0.21}}, {"form": "in place of Cu, 3.1 Å from the plane (the tightest site)", "r²SCAN": {"site_without_the_guest": {"neighbours": "12 Cu at a mean 2.53 Å", "Voronoi_volume_A3": 11.4}, "guest_to_neighbours_A": {"Cu": [2.56, 2.56, 2.57, 2.57, 2.57, 2.57, 2.57, 2.57, 2.58, 2.58, 2.58, 2.58]}, "guest_Voronoi_volume_A3": 12.0, "largest_move_of_the_host_A": 0.07, "guest_Bader_charge_e": 1.38, "guest_Hirshfeld_moment_muB": 0.0, "segregation_energy_eV": -0.08}}], "lowest_form": {"segregation_energy_eV": {"r²SCAN": -0.22, "PBEsol": -0.21, "RPBE": -0.17}, "agreement": "The methods agree on the sign. In r²SCAN, PBEsol and RPBE the boundary binds the guest. They span 0.05 eV, or 23% of the largest."}, "cohesion": {"method": "The cell is parted at the weakest cut that was found for the clean boundary (others may be as weak) by 13 Å of vacuum, with a dipole correction, and relaxed. The change in the work of separation is the guest's energy on the faces less that in its lowest form at the boundary (Rice and Wang's measure), so a positive one strengthens it and a negative one embrittles it. This is ideal brittle parting, with no plasticity, and it matters only as far as the guest gathers there. r²SCAN relaxed 2 of the potential's forms on the faces.", "lab_check": "This sort passed its lab check, of the sign of a guest's effect on cohesion in metals. Most of those measurements are loose, and the size of the change is unchecked.", "with_the_guest_in_its_lowest_form_on_or_just_under_either_face": {"form": "in place of Cu, 1.9 Å beneath the outermost plane of a face", "r²SCAN": {"site_without_the_guest": {"neighbours": "12 Cu at a mean 2.52 Å", "Voronoi_volume_A3": 11.3}, "guest_to_neighbours_A": {"Cu": [2.53, 2.53, 2.53, 2.57, 2.57, 2.57, 2.57, 2.57, 2.57, 2.63, 2.63, 2.64]}, "guest_Voronoi_volume_A3": 12.0, "largest_move_of_the_host_A": 0.14, "guest_Bader_charge_e": 1.39, "guest_Hirshfeld_moment_muB": 0.0, "change_in_work_function_eV": -0.02, "segregation_energy_eV": -0.18}, "PBEsol": {"guest_Hirshfeld_moment_muB": 0.0}, "RPBE": {"guest_Hirshfeld_moment_muB": 0.0}, "change_in_work_of_separation_eV_per_guest": {"r²SCAN": 0.05, "PBEsol": 0.04, "RPBE": 0.0}, "at_this_coverage": {"r²SCAN": {"J_m2": 0.01, "percent_of_the_clean_work": 0.3}}, "agreement": "In r²SCAN, PBEsol and RPBE the value is within 0.05 eV of zero."}, "with_the_guest_left_where_that_cut_finds_it": {"form": "in place of Cu, 0.2 Å beyond the outermost plane of a face", "r²SCAN": {"site_without_the_guest": {"neighbours": "9 Cu at a mean 2.52 Å"}, "guest_to_neighbours_A": {"Cu": [2.58, 2.58, 2.58, 2.58, 2.58, 2.58, 2.66, 2.66, 2.66]}, "largest_move_of_the_host_A": 0.07, "guest_Bader_charge_e": 1.3, "guest_Hirshfeld_moment_muB": 0.78, "change_in_work_function_eV": -0.06, "segregation_energy_eV": 0.21}, "PBEsol": {"guest_Hirshfeld_moment_muB": 0.0}, "RPBE": {"guest_Hirshfeld_moment_muB": 0.57}, "change_in_work_of_separation_eV_per_guest": {"r²SCAN": 0.43, "PBEsol": 0.43, "RPBE": 0.53}, "at_this_coverage": {"r²SCAN": {"J_m2": 0.06, "percent_of_the_clean_work": 2.2}}, "agreement": "The methods agree on the sign. In r²SCAN, PBEsol and RPBE it raises the work of this parting, which isn't the easiest. They span 0.10 eV, or 19% of the largest."}}, "structure": {"about": "The lowest form at the boundary, relaxed in r²SCAN, in Å, from the guest outwards. The boundary is normal to z.", "cell": [[10.034, 5.793, 0.0], [-10.034, 5.793, 0.0], [0.919, 1.847, 27.057]], "atoms": "Ti 0.00 0.00 0.00; Cu -0.04 -0.55 2.32; Cu -0.52 2.49 -0.11; Cu 1.96 1.64 -0.09; Cu -2.48 0.77 -0.16; Cu -1.91 -1.77 -0.17; Cu 0.49 -2.57 -0.12; Cu 2.45 -0.92 -0.12; Cu -0.97 1.06 -2.19; Cu 1.45 0.23 -2.18; Cu -0.48 -1.43 -2.19; Cu 0.48 1.97 2.04; Cu -1.86 1.21 2.07; Cu 2.34 0.35 2.02; Cu -2.44 -1.24 2.07; Cu 1.86 -2.12 2.00; Cu 0.94 2.69 -2.18; Cu -0.56 -2.95 2.03; Cu -2.87 -0.61 -2.19; Cu 1.90 -2.25 -2.18; Cu -0.51 0.92 4.19; Cu 1.49 4.05 -0.15; Cu 4.26 0.72 -0.16; Cu -2.84 3.29 -0.11; Cu -4.28 -0.89 -0.10; Cu 2.81 -3.37 -0.10; Cu -1.44 3.55 -2.20; Cu 3.34 1.89 -2.18; Cu -1.45 -4.18 -0.09; Cu -1.47 3.66 2.01; Cu -3.36 1.90 -2.19; Cu 2.79 2.83 2.03; Cu 3.83 -0.61 -2.21; Cu 0.47 1.33 -4.25; Cu -0.02 -3.91 -2.19; Cu 1.45 -0.76 4.19; Cu -2.40 -3.10 -2.19; Cu -1.44 -0.32 -4.25; Cu 0.95 -1.14 -4.25; Cu -1.03 -1.62 4.21; Cu -4.31 0.37 2.03; Cu 1.88 1.73 4.12; Cu 4.22 -1.26 2.07; Cu -0.96 4.93 -0.10; Cu -2.89 0.09 4.13; Cu 0.88 4.54 2.07; Cu -4.82 1.62 -0.08; Cu 3.86 3.31 -0.11; Cu -1.92 2.17 -4.26; Cu -3.90 -3.38 -0.11; Cu 2.87 0.51 -4.26; Cu 4.86 -1.75 -0.15; Cu 0.91 -5.10 -0.15; Cu -0.96 -2.81 -4.26; Cu -2.87 -3.82 2.03; Cu 1.45 -4.56 2.08; Cu -3.89 2.82 2.03; Cu 0.92 -3.21 4.11; Cu -0.04 3.39 4.11; Cu 4.79 1.22 2.08; Cu -2.43 2.58 4.11; Cu 3.80 0.09 4.12; Cu -4.80 -2.14 2.01; Cu 0.48 5.17 -2.20; Cu -5.24 0.24 -2.18; Cu 0.00 3.81 -4.25; Cu 4.29 -3.09 -2.18; Cu -4.78 -2.25 -2.19; Cu 2.38 2.99 -4.25; Cu -3.82 0.51 -4.25; Cu 3.34 -1.98 -4.25; Cu -3.35 -1.97 -4.25; Cu 1.42 -3.62 -4.25; Cu 3.31 -2.42 4.10; Cu -3.39 -2.42 4.10; Cu -1.47 -4.07 4.12; Cu 5.72 1.07 -2.21; Cu 0.93 0.63 6.21; Cu 0.00 -0.04 -6.32; Cu 2.34 4.21 4.13; Cu -1.46 -0.20 6.21; Cu 4.26 2.57 4.11; Cu 0.45 -1.85 6.21; Cu -4.80 1.72 4.12; Cu -0.99 2.30 6.20; Cu 6.69 0.01 -0.18; Cu -6.69 0.01 -0.18; Cu -5.27 -0.75 4.11; Cu 6.21 -1.42 -2.21; Cu 4.77 2.17 -4.26; Cu -4.31 2.99 -4.25; Cu 5.25 -0.31 -4.27; Cu -0.48 2.45 -6.31; Cu 1.91 1.62 -6.31; Cu -2.39 0.79 -6.31; Cu -0.48 -5.29 -4.25; Cu -2.87 -4.46 -4.26; Cu 2.39 -0.86 -6.31; Cu -1.91 -1.69 -6.31; Cu 0.47 -2.52 -6.32; Cu -6.21 1.98 2.04; Cu 2.86 -1.03 6.20; Cu 6.65 -0.54 2.10; Cu -1.96 -2.70 6.22; Cu 1.40 3.11 6.19; Cu -6.73 -0.54 2.10; Cu 3.32 1.46 6.18; Cu -3.37 1.46 6.18; Cu 0.45 5.89 4.12; Cu 5.69 -1.59 4.13; Cu -5.73 -1.14 -4.25; Cu -3.85 -1.03 6.18; Cu 2.36 -3.51 6.18; Cu 6.19 0.90 4.13; Cu -0.03 -4.33 6.18; Cu -7.16 -1.42 -2.20; Cu -6.22 1.34 -4.25; Cu 1.43 4.10 -6.32; Cu -2.87 3.28 -6.32; Cu -4.30 -0.86 -6.31; Cu 4.30 0.80 -6.32; Cu 2.86 -3.35 -6.32; Cu -1.43 -4.18 -6.32; Cu -0.50 4.78 6.18; Cu -2.90 3.94 6.19; Cu -7.67 1.06 -2.20; Cu -0.96 4.93 -6.32; Cu -4.78 1.62 -6.31; Cu 4.77 -1.69 -6.32; Cu -3.82 -3.35 -6.32; Cu 5.23 -0.20 6.19; Cu 0.95 -5.00 -6.32; Cu 4.75 -2.69 6.19; Cu 3.79 3.94 6.18; Cu -0.03 -0.48 8.27; Cu -7.19 0.90 4.13; Cu 8.13 0.23 -2.19; Cu -5.76 0.63 6.18; Cu 1.43 0.24 -8.38; Cu -0.96 1.08 -8.38; Cu -0.48 -1.41 -8.38; Cu 0.44 2.01 8.26; Cu -1.94 1.18 8.25; Cu 2.36 0.36 8.26; Cu 5.70 2.28 6.18; Cu -2.42 -1.30 8.26; Cu 1.89 -2.13 8.26; Cu -0.51 -2.96 8.26; Cu 7.64 -1.14 -4.26; Cu 0.96 2.72 -8.38; Cu -2.87 -0.58 -8.37; Cu 1.91 -2.23 -8.38; Cu 8.11 -0.75 4.11; Cu -1.46 3.67 8.25; Cu 2.84 2.83 8.25; Cu -8.13 -0.32 -4.26; Cu 6.69 -0.04 -6.32; Cu -6.69 -0.04 -6.31; Cu -6.22 -2.52 -6.32; Cu -1.43 3.56 -8.38; Cu -3.34 1.90 -8.38; Cu 3.82 -0.58 -8.37; Cu 3.34 1.90 -8.38; Cu -2.39 -3.07 -8.38; Cu 0.00 -3.89 -8.38; Cu 9.07 0.37 2.03; Cu -4.33 0.35 8.25; Cu 4.28 -1.31 8.26; Cu 0.93 4.49 8.25; Cu -3.85 2.83 8.25; Cu 4.75 1.18 8.24; Cu -4.81 -2.13 8.25; Cu 7.62 0.62 6.19; Cu -5.26 0.24 -8.38; Cu -4.78 -2.23 -8.38; Cu 4.30 -3.07 -8.38; Cu 2.39 -4.72 -8.38; Cu 5.73 1.08 -8.38; Cu -8.15 -0.20 6.19; Cu -0.51 0.89 10.31; Cu 1.41 -0.75 10.32; Cu -0.98 -1.59 10.33; Cu 6.21 -1.41 -8.39; Cu -1.44 -0.29 -10.43; Cu 0.48 1.35 -10.44; Cu -6.24 2.01 8.25; Cu 0.94 -1.13 -10.45; Cu 6.66 -0.48 8.26; Cu 1.87 1.74 10.32; Cu -6.72 -0.48 8.25; Cu -2.91 0.08 10.31; Cu 2.86 0.52 -10.43; Cu 0.94 -3.23 10.30; Cu -1.91 2.20 -10.45; Cu -0.95 -2.79 -10.45; Cu -0.02 3.40 10.33; Cu -2.40 2.57 10.30; Cu 3.79 0.08 10.31; Cu 7.13 2.00 8.26; Cu 0.01 3.83 -10.43; Cu 3.32 -2.40 10.33; Cu -3.33 -1.96 -10.43; Cu -7.17 -1.41 -8.38; Cu -3.83 0.52 -10.43; Cu -3.37 -2.40 10.33; Cu 3.36 -1.96 -10.43; Cu 2.39 3.00 -10.45; Cu 1.44 -3.60 -10.45; Cu 2.37 4.20 10.32; Cu 4.28 2.57 10.30; Cu -4.82 1.74 10.32; Cu -5.29 -0.75 10.32; Cu -1.94 5.05 10.32; Cu 8.12 0.24 -8.38; Cu 5.25 -0.28 -10.43; Cu -0.49 -5.27 -10.43; Cu -2.87 -4.44 -10.44; Cu 0.44 5.88 10.30; Cu 5.71 -1.59 10.33; Cu -5.75 -1.13 -10.45; Cu -8.63 1.18 8.24; Cu 6.18 0.89 10.31; Cu -6.21 1.35 -10.44; Cu -5.25 -3.59 -10.45; Cu 5.74 -2.79 -10.45; Cu 9.04 0.36 8.25; Cu -1.52 -0.23 12.35; Cu 0.91 0.61 12.40; Cu -0.02 0.00 -12.52; Cu 0.50 -1.85 12.40; Cu -0.93 2.24 12.36; Cu -7.20 0.89 10.31; Cu 2.39 -0.91 -12.45; Cu -1.86 -1.62 -12.47; Cu -9.56 -0.58 -8.37; Cu -2.45 0.85 -12.47; Cu 2.81 -0.99 12.40; Cu 1.88 1.61 -12.52; Cu -0.43 2.46 -12.52; Cu 0.48 -2.51 -12.54; Cu -1.94 -2.67 12.42; Cu 3.33 1.52 12.33; Cu -3.36 1.52 12.33; Cu 1.41 3.12 12.42; Cu 7.63 -1.13 -10.45; Cu -3.88 -0.99 12.40; Cu -0.02 -4.27 12.33; Cu 2.41 -3.56 12.36; Cu 4.24 0.85 -12.47; Cu -4.30 -0.91 -12.45; Cu -8.13 -0.28 -10.43; Cu -1.46 -4.18 -12.52; Cu 2.91 -3.33 -12.52; Cu -2.87 3.29 -12.54; Cu -0.53 4.80 12.40; Cu -2.85 3.94 12.40; Cu 5.17 -0.23 12.35; Cu 0.89 -4.95 -12.47; Cu 4.82 -1.62 -12.47; Cu -3.78 -3.33 -12.52; Cu -4.81 1.61 -12.52; Cu 8.56 1.74 10.33; Cu 3.84 3.94 12.40; Cu 1.83 5.56 12.35; Cu -5.78 0.61 12.40; Cu 5.76 2.24 12.36; Cu -5.28 3.12 12.42; Cu 6.67 0.00 -12.52; Cu -6.71 0.00 -12.52; Cu -6.21 -2.51 -12.54; Cu 7.60 0.61 12.40; Cu -8.55 -1.62 -12.47; Cu 9.08 -0.91 -12.45"}, "run_times": ["relaxations with the learned potential PET-MAD, which propose the guest's sites, 3 runs (108 to 273 atoms): 96 to 827 s each on 16 vCPUs (AMD EPYC).", "r²SCAN relaxation, 4 runs (108 to 109 atoms): 95 to 452 s each on 8 vCPUs (AMD EPYC).", "r²SCAN single point, with a search for lower electronic states, in the DFT code, 2 runs (108 atoms): 354 to 633 s each on 16 vCPUs (AMD EPYC).", "PBEsol stresses of the perfect crystal, for its lattice, in the DFT code (1 atoms): 4 s on 16 vCPUs (AMD EPYC).", "PBEsol single point, with a search for lower electronic states, in the DFT code, 2 runs (108 atoms): 319 to 601 s each on 8 vCPUs (AMD EPYC).", "RPBE stresses of the perfect crystal, for its lattice, in the DFT code (1 atoms): 5 s on 16 vCPUs (AMD EPYC).", "RPBE single point, with a search for lower electronic states, in the DFT code, 2 runs (108 atoms): 466 to 1,300 s each on 8 vCPUs (AMD EPYC).", "r²SCAN relaxation, 9 runs (273 atoms): 374 to 1,698 s each on 32 vCPUs (AMD EPYC, Intel Xeon).", "r²SCAN relaxation, 13 runs (273 atoms): 16 to 47 s each on one H100.", "r²SCAN single point, with a search for lower electronic states, in the DFT code (273 atoms): 1,447 s on 32 vCPUs (Intel Xeon).", "r²SCAN single point, with a search for lower electronic states, in the DFT code, 10 runs (273 atoms): 68 to 107 s each on one H100.", "PBEsol single point, with a search for lower electronic states, in the DFT code, 3 runs (273 atoms): 55 to 66 s each on one H100.", "PBEsol single point, with a search for lower electronic states, in the DFT code, 2 runs (273 atoms): 43 to 69 s each on one H200.", "RPBE single point, with a search for lower electronic states, in the DFT code, 3 runs (273 atoms): 56 to 69 s each on one H100.", "RPBE single point, with a search for lower electronic states, in the DFT code, 2 runs (273 atoms): 49 to 71 s each on one H200.", "r²SCAN relaxation (273 atoms): 20 s on one H200.", "r²SCAN single point, with a search for lower electronic states, in the DFT code (273 atoms): 140 s on one H200."]}